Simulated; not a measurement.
{"formula": "Ra2SnO4", "space_group": "I4/mmm", "property": "Bader charges", "method": {"name": "r²SCAN, with Bader's analysis of the density", "program": "our DFT code", "known_error": "In our tests on over 100 crystals, our DFT code's and VASP's mean charges of an element differed by 0.01 e in the median, and by about 0.3 e at most, in perchlorates, where our DFT code's match a calculation with all the electrons."}, "notes": ["A Bader charge is not an oxidation state: in a salt it's usually smaller, and in an alloy it also counts how the atoms share the space.", "Our own script averages the atoms' charges, and gives any maximum of the density on a bond between two like atoms of a non-metal or metalloid to those atoms.", "The values leave out spin–orbit coupling.", "The remaining notes are on the crystal's structure and ground state.", "Nearly all the compounds of Ra from which the hull is built are copies of like elements' compounds, so a missing competing phase is likelier than usual.", "The gap in r²SCAN is typically 20 to 30% too narrow, by our tests."], "values": {"mean_charges_e": {"Ra": 1.59, "Sn": 2.49, "O": -1.42}, "mean_basin_volumes_Å3": {"Ra": 27.1, "Sn": 9.9, "O": 14.5}}, "structure": {"cell": {"a": 4.216, "c": 13.74}, "sites": [["Ra", "4e", 0, 0, 0.3542], ["Sn", "2a", 0, 0, 0], ["O", "4c", 0, 0.5, 0], ["O", "4e", 0, 0, 0.1501]], "relaxed_in": "r²SCAN", "starting_structure": "a guess, made by putting other elements into another crystal's structure, with its cell estimated from like compounds, by learned potentials and a fit to DFT's volumes"}, "ground_state": {"method": "r²SCAN", "program": "our DFT code", "energy_above_hull_meV_per_atom": 0, "magnetic_order": "none"}, "run_times": {"this_property": ["Our DFT code, r²SCAN single point with Bader charges (7 atoms, 400 k-points): 18 s on 4 vCPUs (Intel Xeon)."]}}